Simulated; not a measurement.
{"material": "Fm-3m Ba₂MgWO₆(100) on C2/m Al₂O₃(100)", "family": "junctions of semiconductors and insulators", "design": {"substrate": "Al2O3 C2/m", "film": "Ba2MgWO6", "fit": 1}, "method": "One abrupt interface between two stoichiometric slabs in vacuum, at 0 K, with the film strained to the substrate. Indices are on the axes of each space group's standard setting. Each crystal was relaxed beforehand in r²SCAN+rVV10 in VASP. The learned potential PET-MAD ranked its faces and endings, and with D3 chose the arrangement, and but for magnetic metals and some other magnets set the film's thinning and inner displacements and each slab's far face, which DFT holds as they are. r²SCAN+rVV10 in our DFT code (PAW, 480 eV, dipole correction) relaxed up to 6 Å on each side of the interface, and the same atoms of each slab alone, for up to three pairs of endings. The values are those of the pair with the highest work of separation less the cost of its two cuts, which is the potential's less what the bare slabs gain in DFT. Band edges are those of the unstrained bulk crystals in HSE06, plus any spin–orbit shift from r²SCAN in VASP, lined up by the atoms' potentials in each slab's middle, and followed to the interface along any field there.", "check_against_measurements": {"summary": "The valence offsets were compared with published measurements on 103 pairs, whatever face was measured, and the conduction offsets on 40, many of them derived from measured gaps. They were 0.91 and 0.93 eV off (root mean square). Half of the valence offsets were within 0.38 eV, but 19 missed by over 1 eV, and the worst by 3.9 eV. Sorted afterwards, those with a face that is said to be made neutral by a partly filled plane, or with a warning of a field, did no better than predicting no change, and those with a gap of over 6 eV were about 1.2 eV off. The work and the dipole are unchecked. About a fifth of the library was added after this comparison: most of its magnets, ordered alloys and semimetals, every crystal of over 24 atoms, and those with Pr, Nd or a noble gas.", "properties": {"valence offset": {"bar": "missed, with a mean error in a change of 0.92 eV, against a bar of 0.35 and 1.76 for predicting no change", "least_change_taken_as_resolved": "0.95 eV"}, "conduction offset": {"bar": "missed, with a mean error in a change of 0.70 eV, against a bar of 0.35 and 1.42 for predicting no change", "least_change_taken_as_resolved": "0.95 eV"}}}, "known_limit": "Our DFT code often warns that a k-mesh, which is shifted off Γ, lacks the crystal's symmetry. For 107 bulk crystals with that warning, the HSE06 gaps were within 0.1 eV of VASP's. Its effect on the slabs is untested.", "warnings": ["Nothing tests how far the two crystals would react in time, or whether this interface could be grown. Other faces, endings or oxygen contents can give very different values."], "substrate": {"formula": "Al2O3", "space_group": "C2/m", "lattice_lengths_A": [11.754, 2.903, 5.61], "face": "(100)", "cells_in_the_ending": 1, "outer_planes_before_relaxing": "AlO₂, Al at 0.9 Å, O₂ at 2.0 Å", "on_the_relaxed_bare_face": "each element's outermost atom lies at a depth of 0.0 Å for O and 0.3 Å for Al", "hse06_gap_eV": 6.64, "r2scan_rvv10_gap_without_spin_orbit_coupling_eV": 5.57, "spin_orbit_coupling_included": false, "bare_ionisation_energy_eV": 7.94, "bare_electron_affinity_eV": 1.3}, "film": {"formula": "Ba2MgWO6", "space_group": "Fm-3m", "lattice_lengths_A": [8.076, 8.076, 8.076], "face": "(100)", "cells_in_the_ending": 1, "outer_planes_before_relaxing": "MgWO₄, Ba₂O₂ at 2.0 Å", "on_the_relaxed_bare_face": "each element's outermost atom lies at a depth of 0.0 Å for O, 0.0 Å for Mg, 0.2 Å for W and 1.9 Å for Ba", "note": "The lattice lengths are the unstrained crystal's, and the bare levels the strained film's.", "hse06_gap_eV": 4.29, "r2scan_rvv10_gap_without_spin_orbit_coupling_eV": 3.31, "spin_orbit_coupling_included": true, "bare_ionisation_energy_eV": 7.37, "bare_electron_affinity_eV": 3.08}, "fit": "1 cell of Ba₂MgWO₆(100) on 2 of Al₂O₃(100), with [01-1] along [001], in 32.6 Å² and 130 atoms; the film is strained by +1.7% and −1.8% in the plane and +0.3% along its normal", "values": {"valence_offset_eV": -0.29, "conduction_offset_eV": -2.64, "work_of_separation_J_per_m2": 1.92, "shortest_distance_across_A": 1.96, "interface_dipole_eV": -0.86, "alignment": "staggered (type II), with the lower conduction edge in Ba₂MgWO₆ and the higher valence edge in Al₂O₃"}, "standard_errors": {}, "definitions": {"valence_offset_eV": "The film's valence edge less the substrate's.", "conduction_offset_eV": "The film's conduction edge less the substrate's.", "work_of_separation_J_per_m2": "The energy to part the interface into two relaxed slabs, with the film still strained.", "shortest_distance_across_A": "The shortest distance between an atom of the substrate and one of the film.", "interface_dipole_eV": "How far joining raises the film's levels against the substrate's, from where a common vacuum level puts them."}, "search": ["the learned potential PET-MAD, with D3's dispersion, relaxed 30 placings of 3 pairs of endings, and has a work of separation of 1.86 J/m² for this one", "Al₂O₃ ends, before relaxing and in one cell of its face, in AlO₂, Al at 0.9 Å, O₂ at 2.0 Å", "Ba₂MgWO₆ ends, before relaxing and in one cell of its face, in MgWO₄, Ba₂O₂ at 2.0 Å"], "other_endings": ["in the same DFT with Ba₂MgWO₆ ending in Ba₂O₂, MgWO₄ at 2.1 Å, which ranks 0.79 J/m² behind: valence offset +0.71 eV, conduction offset −1.64 eV, dipole −2.16 eV and work of separation 1.12 J/m², with a bare ionisation energy of 5.07 eV for Ba₂MgWO₆ and O–Al nearest across (its joined cell's furthest atom, of Al, moved 0.40 Å)", "in the same DFT with Ba₂MgWO₆ ending in BaO, MgWO₄ at 2.0 Å (the cut goes through a plane of Ba₂O₂, and leaves it partly filled, with BaO), which ranks 1.37 J/m² behind: valence offset +0.54 eV, conduction offset −1.81 eV, dipole −2.66 eV and work of separation 0.66 J/m², with a bare ionisation energy of 4.74 eV for Ba₂MgWO₆ and O–Al nearest across (its joined cell's furthest atom, of Al, moved 0.30 Å)"], "bonding": "shortest distance across 1.96 Å (O–Al, the film's atom first); contacts within 1.17 times their covalent radii and 0.7 Å of both atoms' shortest: O–Al 6.1 per nm² at 1.96 Å, Mg–O 3.1 per nm² at 2.01 Å, W–O 3.1 per nm² at 2.07 Å", "structure": {"cell_A": [[0.0, 5.61, 0.0], [-5.806, 0.0, 0.0], [0.0, 0.0, 56.0]], "symbols": "O O Al Al O O Al Al O O O O Al Al O O Al Al O O O O Al Al O O Al Al O O O O Al Al O O Al Al O O O O Al Al O O Al Al O O O O Al Al O O Al Al O O O O Al Al O O Al Al O O O O Al Al O O Al Al O O O Ba Ba O Mg W O O O O O Ba Ba O Mg W O O O O O Ba Ba O Mg W O O O O O Ba Ba O Mg W O O O O O Ba Ba O Mg W O O O O", "substrate_atoms": 80, "positions_from_the_learned_potential_A": [[-1.45, 1.14, 7.34], [-1.45, 4.31, 7.36], [-2.9, 5.53, 7.6], [-1.45, 2.72, 8.18], [-2.9, 2.7, 9.19], [-2.9, 5.56, 9.41], [-1.45, 5.52, 10.38], [-2.9, 2.8, 11.07], [-1.45, 3.97, 11.17], [-1.45, 1.45, 11.27], [-2.9, 2.64, 13.02], [-0.0, 0.11, 13.15], [-1.45, 1.28, 13.19], [-2.9, 4.16, 13.96], [-1.45, 4.11, 14.94], [-1.45, 1.41, 15.05], [-2.9, 1.36, 16.03], [-1.45, 4.23, 16.8], [-2.9, 5.41, 16.84], [-0.0, 2.88, 16.97], [-1.45, 4.06, 18.72], [-1.45, 1.53, 18.85], [-2.9, 2.71, 18.89], [-1.45, 5.59, 19.66], [-2.9, 5.54, 20.64], [-2.9, 2.83, 20.75], [-1.45, 2.78, 21.73], [-2.9, 0.05, 22.5], [-1.45, 1.23, 22.54], [-1.45, 4.31, 22.67], [-2.9, 5.49, 24.42], [-5.8, 2.94, 24.53], [-1.45, 4.13, 24.59], [-2.9, 1.4, 25.38], [-1.45, 1.37, 26.35], [-1.44, 4.24, 26.44], [-5.8, 4.29, 27.44], [-1.42, 1.44, 28.25], [-5.8, 2.75, 28.36], [-5.8, 0.22, 28.26], [-4.35, 1.14, 7.34], [-4.35, 4.31, 7.36], [-5.81, 5.53, 7.6], [-4.35, 2.72, 8.18], [-5.81, 2.7, 9.19], [-5.8, 5.56, 9.41], [-4.35, 5.52, 10.38], [-5.8, 2.8, 11.07], [-4.35, 3.97, 11.17], [-4.35, 1.45, 11.27], [-5.81, 2.64, 13.02], [-2.9, 0.11, 13.15], [-4.35, 1.28, 13.19], [0.0, 4.16, 13.96], [-4.35, 4.11, 14.94], [-4.35, 1.41, 15.05], [0.0, 1.36, 16.03], [-4.35, 4.23, 16.8], [0.0, 5.41, 16.84], [-2.9, 2.88, 16.97], [-4.35, 4.06, 18.72], [-4.35, 1.53, 18.85], [0.0, 2.71, 18.89], [-4.35, 5.59, 19.66], [0.0, 5.54, 20.64], [0.0, 2.83, 20.75], [-4.35, 2.78, 21.73], [0.0, 0.05, 22.5], [-4.35, 1.23, 22.54], [-4.35, 4.31, 22.67], [-0.0, 5.48, 24.42], [-2.9, 2.95, 24.54], [-4.36, 4.13, 24.59], [-5.8, 1.4, 25.37], [-4.35, 1.37, 26.35], [-4.36, 4.24, 26.44], [-2.9, 4.12, 27.39], [-4.38, 1.44, 28.25], [-2.9, 2.58, 28.19], [-2.9, 0.03, 28.38], [-0.01, 2.87, 48.66], [-5.8, 0.07, 48.47], [-2.89, 2.87, 48.48], [-2.9, 0.06, 48.45], [-5.8, 2.87, 46.62], [-2.9, 0.07, 46.52], [-1.53, 4.32, 46.52], [-4.27, 1.41, 46.52], [-1.53, 1.41, 46.52], [-4.27, 4.33, 46.52], [-2.9, 0.07, 44.58], [-2.9, 2.87, 44.47], [-5.8, 0.07, 44.5], [-5.8, 2.87, 44.39], [-2.9, 0.07, 42.47], [-5.8, 2.87, 42.47], [-4.43, 1.52, 42.47], [-1.37, 4.22, 42.47], [-4.43, 4.22, 42.47], [-1.37, 1.52, 42.47], [-5.8, 2.87, 40.54], [-5.8, 0.07, 40.44], [-2.9, 2.87, 40.45], [-2.9, 0.07, 40.35], [-5.8, 2.87, 38.42], [-2.9, 0.07, 38.42], [-1.52, 4.32, 38.42], [-4.28, 1.42, 38.42], [-1.52, 1.42, 38.42], [-4.28, 4.32, 38.42], [-2.9, 0.07, 36.49], [-2.9, 2.87, 36.39], [-5.8, 0.07, 36.4], [-5.8, 2.87, 36.3], [-2.9, 0.06, 34.41], [-5.8, 2.86, 34.38], [-4.43, 1.51, 34.39], [-1.37, 4.21, 34.35], [-4.43, 4.21, 34.35], [-1.37, 1.51, 34.39], [-5.8, 2.82, 32.45], [-5.8, 0.07, 32.29], [-2.9, 2.82, 32.35], [-2.9, 0.16, 32.31], [-5.8, 2.89, 30.37], [-2.9, 5.55, 30.45], [-1.55, 4.3, 30.49], [-4.26, 1.36, 30.2], [-1.54, 1.36, 30.2], [-4.25, 4.3, 30.48]], "relaxed_positions_A": [[-1.45, 1.14, 7.34], [-1.45, 4.31, 7.36], [-2.9, 5.53, 7.6], [-1.45, 2.72, 8.18], [-2.9, 2.7, 9.19], [-2.9, 5.56, 9.41], [-1.45, 5.52, 10.38], [-2.9, 2.8, 11.07], [-1.45, 3.97, 11.17], [-1.45, 1.45, 11.27], [-2.9, 2.64, 13.02], [0.0, 0.11, 13.15], [-1.45, 1.28, 13.19], [-2.9, 4.16, 13.96], [-1.45, 4.11, 14.94], [-1.45, 1.41, 15.05], [-2.9, 1.36, 16.03], [-1.45, 4.23, 16.8], [-2.9, 5.41, 16.84], [0.0, 2.88, 16.97], [-1.45, 4.06, 18.72], [-1.45, 1.53, 18.85], [-2.9, 2.71, 18.89], [-1.45, 5.59, 19.66], [-2.9, 5.54, 20.64], [-2.9, 2.83, 20.75], [-1.45, 2.78, 21.73], [-2.9, 0.05, 22.5], [-1.45, 1.23, 22.54], [-1.45, 4.31, 22.67], [-2.9, 5.49, 24.43], [-5.81, 2.95, 24.55], [-1.45, 4.13, 24.59], [-2.9, 1.4, 25.38], [-1.45, 1.37, 26.36], [-1.44, 4.24, 26.45], [-5.81, 4.29, 27.44], [-1.43, 1.43, 28.26], [-5.81, 2.75, 28.37], [-5.81, 0.21, 28.27], [-4.35, 1.14, 7.34], [-4.35, 4.31, 7.36], [-5.81, 5.53, 7.6], [-4.35, 2.72, 8.18], [-5.81, 2.7, 9.19], [-5.8, 5.56, 9.41], [-4.35, 5.52, 10.38], [-5.8, 2.8, 11.07], [-4.35, 3.97, 11.17], [-4.35, 1.45, 11.27], [-5.81, 2.64, 13.02], [-2.9, 0.11, 13.15], [-4.35, 1.28, 13.19], [0.0, 4.16, 13.96], [-4.35, 4.11, 14.94], [-4.35, 1.41, 15.05], [0.0, 1.36, 16.03], [-4.35, 4.23, 16.8], [0.0, 5.41, 16.84], [-2.9, 2.88, 16.97], [-4.35, 4.06, 18.72], [-4.35, 1.53, 18.85], [0.0, 2.71, 18.89], [-4.35, 5.59, 19.66], [0.0, 5.54, 20.64], [0.0, 2.83, 20.75], [-4.35, 2.78, 21.73], [0.0, 0.05, 22.5], [-4.35, 1.23, 22.54], [-4.35, 4.31, 22.67], [0.0, 5.48, 24.43], [-2.9, 2.95, 24.56], [-4.36, 4.13, 24.59], [-5.81, 1.4, 25.38], [-4.35, 1.37, 26.36], [-4.36, 4.24, 26.45], [-2.9, 4.12, 27.4], [-4.38, 1.43, 28.26], [-2.9, 2.59, 28.22], [-2.9, 0.03, 28.39], [-0.01, 2.87, 48.67], [-5.8, 0.06, 48.48], [-2.89, 2.87, 48.49], [-2.9, 0.06, 48.46], [-5.8, 2.87, 46.63], [-2.9, 0.06, 46.53], [-1.53, 4.32, 46.53], [-4.27, 1.41, 46.53], [-1.53, 1.41, 46.53], [-4.27, 4.32, 46.53], [-2.9, 0.06, 44.59], [-2.9, 2.87, 44.49], [-5.8, 0.06, 44.51], [-5.81, 2.87, 44.4], [-2.9, 0.06, 42.48], [-5.8, 2.87, 42.48], [-4.43, 1.52, 42.48], [-1.38, 4.22, 42.48], [-4.43, 4.22, 42.48], [-1.38, 1.52, 42.48], [-5.8, 2.87, 40.55], [-5.8, 0.06, 40.45], [-2.9, 2.87, 40.47], [-2.9, 0.06, 40.37], [-5.8, 2.87, 38.43], [-2.9, 0.06, 38.43], [-1.53, 4.32, 38.43], [-4.28, 1.41, 38.43], [-1.53, 1.41, 38.43], [-4.28, 4.32, 38.43], [-2.9, 0.06, 36.5], [-2.9, 2.87, 36.4], [-5.8, 0.06, 36.42], [-5.8, 2.87, 36.32], [-2.9, 0.06, 34.42], [-5.81, 2.86, 34.39], [-4.43, 1.51, 34.41], [-1.37, 4.21, 34.37], [-4.43, 4.21, 34.37], [-1.37, 1.51, 34.41], [-5.81, 2.82, 32.45], [-5.81, 0.07, 32.3], [-2.9, 2.81, 32.35], [-2.9, 0.16, 32.31], [-5.81, 2.89, 30.38], [-2.9, 5.54, 30.46], [-1.55, 4.29, 30.49], [-4.27, 1.35, 30.21], [-1.54, 1.35, 30.21], [-4.25, 4.29, 30.49]], "largest_force_eV_per_A": 0.013}, "run_times": ["structure search with the learned potential PET-MAD and D3 (130 atoms): 403 s on 16 vCPUs (AMD EPYC).", "r²SCAN+rVV10 potentials and edges of a bulk crystal in our DFT code, 2 runs (10 atoms): 5 to 14 s each on 16 vCPUs (AMD EPYC, Intel Xeon).", "HSE06 band edges of a bulk crystal in our DFT code, 2 runs (10 atoms): 14 to 27 s each on 16 vCPUs (AMD EPYC, Intel Xeon).", "r²SCAN+rVV10 relaxation of a slab in our DFT code, 7 runs (50 to 130 atoms): 54 to 502 s each on 16 vCPUs (AMD EPYC).", "r²SCAN+rVV10 single point of a slab in our DFT code, 7 runs (50 to 130 atoms): 30 to 121 s each on 16 vCPUs (AMD EPYC)."]}